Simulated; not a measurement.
{"series": "Thermal ALD from Ti(CH3)Cl3 and SiH4", "what_changes": "the film or its face", "about": "These values are gathered from the members' own records, and the series may have further members that aren't given here. A pair of members is compared in the methods that have both. The methods disagree on it if two put it in opposite orders, each by more than any stated margin, and it's otherwise too close to tell if one is within that margin. Signs are counted likewise. A percentage is null where the mean size is within the margin. Agreement between methods doesn't show that they're right.", "quantities": [{"quantity": "the lowest temperature at which the precursor by itself goes on depositing its metal, or a carbide, nitride, oxide or phosphide of it, in K", "methods_and_checks": ["Our own mean-field simulations of thermal ALD on one face of the film, every 25 °C from 50 to 650 °C, with rate constants from plane-wave DFT: rev-vdW-DF2's structures and vibrations, and each functional's single points. Doses are 10 Pa of the precursor for 2 s and 100 Pa of each co-reactant for 10 s. optB88-vdW is close kin to rev-vdW-DF2, and RPBE has no dispersion, which can give a molecule a false barrier to landing. The model has only the film's own surface and buries free carbon only where a quantity says so, so it can miss the decomposition that ends a real window. It assumes that by-products never return, so that an uphill cycle can run, that a dose of Si or B limits itself, and that just one layer of a compound film can react in a cycle, and mixes freely. It also assumes that H and a co-reactant's own species don't crowd the precursor's, though in DFT's layers they do. Many windows rest on that, so a note gives rev-vdW-DF2's value with shared crowding where it differs. Each cycle has its own list of steps, whose choice can change a carbon-bearing precursor's growth hundreds of times, and decide whether there is any. A full layer can jam, since a step's products need their whole size in it, which can give a false lack of growth. Growth can be very sensitive to those sizes: making one residue 7% smaller cut one cycle's a hundredfold, and giving fragments that differ only in H their own sizes, in place of one, moved some onsets by over 200 K, in several functionals alike. Growth counts as the film's where it's near its composition, the precursor doesn't go on depositing with its residues, and no one foreign solid stays favoured, with over one atom a nm² of its foreign elements on the face, through all the doses (in unlimited growth, the precursor's) of the last cycle, or of most of the last ones where they swing. One usually is after some dose, so a real film may be impure. Growth doesn't count as self-limited where a longer dose of the precursor, or of a co-reactant with Al or Zn, was found to raise the deposit steeply, to several layers. All four functionals put every checked deposition from a halide, a carbonyl or RuO4 too far uphill, by about half of its enthalpy's mean size, so a lack of growth, or etching, may be false even where they agree. This model missed our pass mark against published processes (70% of each outcome right, and temperatures within 50 K, better than guessing their median and 75% in order). So did an earlier version, whose cases guided its changes. It ran at its own doses, on flat faces, and is fitted to no case, but wasn't built blind to any. Growth counted, self-limited or not, at any temperature that the paper tried, unless one foreign solid stayed favoured. The figures are rev-vdW-DF2's. Its new cases are too few for a pass. Of 6 processes that grew the metal, it grew it in 3, but all of those are just old cases with one more dose. In 6 that grew an oxide or a nitride, it grew no metal, but nothing else either. For 7 precursors, its temperatures of decomposition were a mean 219 K from the published ones (42% of the absolute temperature; +162 K with its sign), or 120 K (23%; +40 K) if their carbon can become graphite, against 85 K for guessing their median. Many of the published ones are only upper bounds, and one is disputed. On the old cases, which are no test of the changes, it grew the metal in 19 of the 24 that did (RPBE in 4, and rev-vdW-DF2 in 2 if every adsorbate crowds every other), and wrongly in 3 of the 11 that didn't. It was off by 78 K (16%; +58 K) in 18 lowest reported temperatures of growth, against 47 K for guessing, and by 267 K (50%; +255 K) in 8 of decomposition, or 126 K (24%; +37 K) with graphite, against 86 K. Temperatures outside 50 to 650 °C count as those ends, and without graphite 9 of the 15 precursors didn't decompose below 650 °C. Most of the processes that grew the metal burn the ligands of Ru, Rh or Ir, and none confirms the model's growth from a chloride, or of a silicide or an aluminide. The model also missed our pass mark on published processes for Co, Cu, Ni, Pt, W and four nitrides, with no silicide or aluminide among them. They were listed beforehand, but the model was then changed after runs on closely related cycles, and a few weren't calculated. In rev-vdW-DF2 it grew the metal in 13 of 15 that did (7 if every adsorbate crowds every other, and 4 in RPBE), though two of those were only a Cu precursor's own decomposition. The count stayed at 13 until more of nitrogen's steps were added, which made it 14, but that came after these results had been seen, so the gain is no test. It grew the metal in just 2 of 12 more that had been set aside as poorer tests. It grew a conducting nitride in 2 of 10 that did, and only from 450 °C. Of 28 that gave an oxide, another nitride or nothing, it wrongly grew the conductor in 11 (4 with that crowding), and nothing in 14. With O₂ or O₃ as the only co-reactant, all 12 processes of Co, Cu, Ni and W really gave oxides, but it gave the metal in 7. It was off by a mean 122 K (23% of the absolute temperature; +89 K with its sign) in 11 lowest reported temperatures of growth, most of all on the nitrides, against 79 K for guessing their median. In 11 temperatures of decomposition, many only bounds and none on Cu or Ni, it was off by 264 K (51%; +264 K), or 135 K (26%; +84 K) with graphite, against 66 K. Those figures count as 650 °C the 2 that didn't grow below that, and the 7 that didn't decompose (1 with graphite)."], "members": [{"member": "C49-TiSi₂(021)", "note": "No temperature can be given in rev-vdW-DF2, r²SCAN+rVV10, optB88-vdW and RPBE. With shared crowding, 598 K. The precursor's carbon has no sink in the model's main runs, so any that stays shuts the face, and limits the growth by assumption. A lack of deposition by the precursor alone, or a window's upper end, is therefore no sign that it's stable. In the other limit, if its carbon can also become graphite with no barrier, which may be too easy, the precursor alone first goes on depositing at 200 °C in rev-vdW-DF2. Only bare C atoms and chains become graphite, so any other fragments can jam the face, and delay that by over 100 K. In optB88-vdW the equations couldn't be integrated at some temperatures up to 400 °C, which count as giving no growth. Near or below the simulated amounts of CHC*, DFT's layers rebuild the face or react, so their saturation is unsure, and a real face may go on reacting."}, {"member": "C54-TiSi₂(111)", "note": "No temperature can be given in rev-vdW-DF2, r²SCAN+rVV10, optB88-vdW and RPBE. The precursor's carbon has no sink in the model's main runs, so any that stays shuts the face, and limits the growth by assumption. A lack of deposition by the precursor alone, or a window's upper end, is therefore no sign that it's stable. In the other limit, if its carbon can also become graphite with no barrier, which may be too easy, the precursor alone first goes on depositing at 200 °C in rev-vdW-DF2. Only bare C atoms and chains become graphite, so any other fragments can jam the face, and delay that by over 100 K. Near or below the simulated amounts of C*, DFT's layers rebuild the face or react, so their saturation is unsure, and a real face may go on reacting."}, {"member": "C54-TiSi₂(131)", "note": "No temperature can be given in rev-vdW-DF2 and r²SCAN+rVV10. With shared crowding, 523 K. Any metal from the precursor by itself grows at this compound face's rates, though it would soon cover the face, so such growth may be false. The precursor's carbon has no sink in the model's main runs, so any that stays shuts the face, and limits the growth by assumption. A lack of deposition by the precursor alone, or a window's upper end, is therefore no sign that it's stable. In the other limit, if its carbon can also become graphite with no barrier, which may be too easy, the precursor alone first goes on depositing at 275 °C in rev-vdW-DF2. Only bare C atoms and chains become graphite, so any other fragments can jam the face, and delay that by over 100 K. TiCl3 leaves as fast as its vapour pressure in the model allows at 200 to 225 °C in r²SCAN+rVV10; 225 to 250 °C in optB88-vdW. That rate is an upper bound, and the pressure can be several powers of ten off, so any etching, onset or end of growth there is unsure.", "optB88-vdW": 573.0, "RPBE": 598.0}, {"member": "Ti₅Si₃(0001)", "note": "With shared crowding, 548 K. Any metal from the precursor by itself grows at this compound face's rates, though it would soon cover the face, so such growth may be false. The precursor's carbon has no sink in the model's main runs, so any that stays shuts the face, and limits the growth by assumption. A lack of deposition by the precursor alone, or a window's upper end, is therefore no sign that it's stable. In the other limit, if its carbon can also become graphite with no barrier, which may be too easy, the precursor alone first goes on depositing at 425 °C in rev-vdW-DF2. Only bare C atoms and chains become graphite, so any other fragments can jam the face, and delay that by over 100 K. TiCl3 leaves as fast as its vapour pressure in the model allows at 200 °C in r²SCAN+rVV10. That rate is an upper bound, and the pressure can be several powers of ten off, so any etching, onset or end of growth there is unsure. Near or below the simulated amounts of C*, DFT's layers rebuild the face or react, so their saturation is unsure, and a real face may go on reacting.", "rev-vdW-DF2": 798.0, "r²SCAN+rVV10": 773.0, "optB88-vdW": 648.0, "RPBE": 598.0}], "agreement": {"margin": 25.0, "all methods but RPBE": {"on_each_member's_sign": {"agree": 1, "disagree": 0}, "on_each_pair's_order": {"agree": 0, "disagree": 0}}, "all methods": {"on_each_member's_sign": {"agree": 2, "disagree": 0}, "on_each_pair's_order": {"agree": 0, "disagree": 0, "too_close_to_tell": 1}}, "RPBE against optB88-vdW": {"on_each_member's_sign": {"agree": 2, "disagree": 0}, "on_each_pair's_order": {"agree": 0, "disagree": 0, "too_close_to_tell": 1}, "mean_difference": -12.5, "mean_absolute_difference_as_percent_of_the_mean_size": 6.1, "mean_absolute_difference_in_changes_between_members_as_percent_of_their_mean_size": 100.0}}}, {"quantity": "the lowest temperature at which one dose of the precursor by itself leaves a C atom a nm² in broken ligands, in K", "methods_and_checks": ["Our own mean-field simulations of thermal ALD on one face of the film, every 25 °C from 50 to 650 °C, with rate constants from plane-wave DFT: rev-vdW-DF2's structures and vibrations, and each functional's single points. Doses are 10 Pa of the precursor for 2 s and 100 Pa of each co-reactant for 10 s. optB88-vdW is close kin to rev-vdW-DF2, and RPBE has no dispersion, which can give a molecule a false barrier to landing. The model has only the film's own surface and buries free carbon only where a quantity says so, so it can miss the decomposition that ends a real window. It assumes that by-products never return, so that an uphill cycle can run, that a dose of Si or B limits itself, and that just one layer of a compound film can react in a cycle, and mixes freely. It also assumes that H and a co-reactant's own species don't crowd the precursor's, though in DFT's layers they do. Many windows rest on that, so a note gives rev-vdW-DF2's value with shared crowding where it differs. Each cycle has its own list of steps, whose choice can change a carbon-bearing precursor's growth hundreds of times, and decide whether there is any. A full layer can jam, since a step's products need their whole size in it, which can give a false lack of growth. Growth can be very sensitive to those sizes: making one residue 7% smaller cut one cycle's a hundredfold, and giving fragments that differ only in H their own sizes, in place of one, moved some onsets by over 200 K, in several functionals alike. Growth counts as the film's where it's near its composition, the precursor doesn't go on depositing with its residues, and no one foreign solid stays favoured, with over one atom a nm² of its foreign elements on the face, through all the doses (in unlimited growth, the precursor's) of the last cycle, or of most of the last ones where they swing. One usually is after some dose, so a real film may be impure. Growth doesn't count as self-limited where a longer dose of the precursor, or of a co-reactant with Al or Zn, was found to raise the deposit steeply, to several layers. All four functionals put every checked deposition from a halide, a carbonyl or RuO4 too far uphill, by about half of its enthalpy's mean size, so a lack of growth, or etching, may be false even where they agree. This model missed our pass mark against published processes (70% of each outcome right, and temperatures within 50 K, better than guessing their median and 75% in order). So did an earlier version, whose cases guided its changes. It ran at its own doses, on flat faces, and is fitted to no case, but wasn't built blind to any. Growth counted, self-limited or not, at any temperature that the paper tried, unless one foreign solid stayed favoured. The figures are rev-vdW-DF2's. Its new cases are too few for a pass. Of 6 processes that grew the metal, it grew it in 3, but all of those are just old cases with one more dose. In 6 that grew an oxide or a nitride, it grew no metal, but nothing else either. For 7 precursors, its temperatures of decomposition were a mean 219 K from the published ones (42% of the absolute temperature; +162 K with its sign), or 120 K (23%; +40 K) if their carbon can become graphite, against 85 K for guessing their median. Many of the published ones are only upper bounds, and one is disputed. On the old cases, which are no test of the changes, it grew the metal in 19 of the 24 that did (RPBE in 4, and rev-vdW-DF2 in 2 if every adsorbate crowds every other), and wrongly in 3 of the 11 that didn't. It was off by 78 K (16%; +58 K) in 18 lowest reported temperatures of growth, against 47 K for guessing, and by 267 K (50%; +255 K) in 8 of decomposition, or 126 K (24%; +37 K) with graphite, against 86 K. Temperatures outside 50 to 650 °C count as those ends, and without graphite 9 of the 15 precursors didn't decompose below 650 °C. Most of the processes that grew the metal burn the ligands of Ru, Rh or Ir, and none confirms the model's growth from a chloride, or of a silicide or an aluminide. The model also missed our pass mark on published processes for Co, Cu, Ni, Pt, W and four nitrides, with no silicide or aluminide among them. They were listed beforehand, but the model was then changed after runs on closely related cycles, and a few weren't calculated. In rev-vdW-DF2 it grew the metal in 13 of 15 that did (7 if every adsorbate crowds every other, and 4 in RPBE), though two of those were only a Cu precursor's own decomposition. The count stayed at 13 until more of nitrogen's steps were added, which made it 14, but that came after these results had been seen, so the gain is no test. It grew the metal in just 2 of 12 more that had been set aside as poorer tests. It grew a conducting nitride in 2 of 10 that did, and only from 450 °C. Of 28 that gave an oxide, another nitride or nothing, it wrongly grew the conductor in 11 (4 with that crowding), and nothing in 14. With O₂ or O₃ as the only co-reactant, all 12 processes of Co, Cu, Ni and W really gave oxides, but it gave the metal in 7. It was off by a mean 122 K (23% of the absolute temperature; +89 K with its sign) in 11 lowest reported temperatures of growth, most of all on the nitrides, against 79 K for guessing their median. In 11 temperatures of decomposition, many only bounds and none on Cu or Ni, it was off by 264 K (51%; +264 K), or 135 K (26%; +84 K) with graphite, against 66 K. Those figures count as 650 °C the 2 that didn't grow below that, and the 7 that didn't decompose (1 with graphite)."], "members": [{"member": "C49-TiSi₂(021)", "note": "None up to 923 K in RPBE. Perhaps lower in rev-vdW-DF2, r²SCAN+rVV10 and optB88-vdW. With shared crowding, 473 K. The precursor's carbon has no sink in the model's main runs, so any that stays shuts the face, and limits the growth by assumption. A lack of deposition by the precursor alone, or a window's upper end, is therefore no sign that it's stable. In the other limit, if its carbon can also become graphite with no barrier, which may be too easy, the precursor alone first goes on depositing at 200 °C in rev-vdW-DF2. Only bare C atoms and chains become graphite, so any other fragments can jam the face, and delay that by over 100 K. In optB88-vdW the equations couldn't be integrated at some temperatures up to 400 °C, which count as giving no growth. Near or below the simulated amounts of CHC*, DFT's layers rebuild the face or react, so their saturation is unsure, and a real face may go on reacting.", "rev-vdW-DF2": 323.0, "r²SCAN+rVV10": 323.0, "optB88-vdW": 323.0}, {"member": "C54-TiSi₂(111)", "note": "None up to 923 K in RPBE. Perhaps lower in rev-vdW-DF2, r²SCAN+rVV10 and optB88-vdW. The precursor's carbon has no sink in the model's main runs, so any that stays shuts the face, and limits the growth by assumption. A lack of deposition by the precursor alone, or a window's upper end, is therefore no sign that it's stable. In the other limit, if its carbon can also become graphite with no barrier, which may be too easy, the precursor alone first goes on depositing at 200 °C in rev-vdW-DF2. Only bare C atoms and chains become graphite, so any other fragments can jam the face, and delay that by over 100 K. Near or below the simulated amounts of C*, DFT's layers rebuild the face or react, so their saturation is unsure, and a real face may go on reacting.", "rev-vdW-DF2": 323.0, "r²SCAN+rVV10": 323.0, "optB88-vdW": 323.0}, {"member": "C54-TiSi₂(131)", "note": "Perhaps lower in rev-vdW-DF2, r²SCAN+rVV10, optB88-vdW and RPBE. Any metal from the precursor by itself grows at this compound face's rates, though it would soon cover the face, so such growth may be false. The precursor's carbon has no sink in the model's main runs, so any that stays shuts the face, and limits the growth by assumption. A lack of deposition by the precursor alone, or a window's upper end, is therefore no sign that it's stable. In the other limit, if its carbon can also become graphite with no barrier, which may be too easy, the precursor alone first goes on depositing at 275 °C in rev-vdW-DF2. Only bare C atoms and chains become graphite, so any other fragments can jam the face, and delay that by over 100 K. TiCl3 leaves as fast as its vapour pressure in the model allows at 200 to 225 °C in r²SCAN+rVV10; 225 to 250 °C in optB88-vdW. That rate is an upper bound, and the pressure can be several powers of ten off, so any etching, onset or end of growth there is unsure.", "rev-vdW-DF2": 323.0, "r²SCAN+rVV10": 323.0, "optB88-vdW": 323.0, "RPBE": 323.0}, {"member": "Ti₅Si₃(0001)", "note": "Perhaps lower in rev-vdW-DF2, r²SCAN+rVV10, optB88-vdW and RPBE. Any metal from the precursor by itself grows at this compound face's rates, though it would soon cover the face, so such growth may be false. The precursor's carbon has no sink in the model's main runs, so any that stays shuts the face, and limits the growth by assumption. A lack of deposition by the precursor alone, or a window's upper end, is therefore no sign that it's stable. In the other limit, if its carbon can also become graphite with no barrier, which may be too easy, the precursor alone first goes on depositing at 425 °C in rev-vdW-DF2. Only bare C atoms and chains become graphite, so any other fragments can jam the face, and delay that by over 100 K. TiCl3 leaves as fast as its vapour pressure in the model allows at 200 °C in r²SCAN+rVV10. That rate is an upper bound, and the pressure can be several powers of ten off, so any etching, onset or end of growth there is unsure. Near or below the simulated amounts of C*, DFT's layers rebuild the face or react, so their saturation is unsure, and a real face may go on reacting.", "rev-vdW-DF2": 323.0, "r²SCAN+rVV10": 323.0, "optB88-vdW": 323.0, "RPBE": 323.0}], "agreement": {"margin": 25.0, "all methods but RPBE": {"on_each_member's_sign": {"agree": 4, "disagree": 0}, "on_each_pair's_order": {"agree": 0, "disagree": 0, "too_close_to_tell": 6}}, "all methods": {"on_each_member's_sign": {"agree": 4, "disagree": 0}, "on_each_pair's_order": {"agree": 0, "disagree": 0, "too_close_to_tell": 6}}, "r²SCAN+rVV10 against rev-vdW-DF2": {"on_each_member's_sign": {"agree": 4, "disagree": 0}, "on_each_pair's_order": {"agree": 0, "disagree": 0, "too_close_to_tell": 6}, "mean_difference": 0.0, "mean_absolute_difference_as_percent_of_the_mean_size": 0.0, "mean_absolute_difference_in_changes_between_members_as_percent_of_their_mean_size": null}, "optB88-vdW against rev-vdW-DF2": {"on_each_member's_sign": {"agree": 4, "disagree": 0}, "on_each_pair's_order": {"agree": 0, "disagree": 0, "too_close_to_tell": 6}, "mean_difference": 0.0, "mean_absolute_difference_as_percent_of_the_mean_size": 0.0, "mean_absolute_difference_in_changes_between_members_as_percent_of_their_mean_size": null}, "RPBE against rev-vdW-DF2": {"on_each_member's_sign": {"agree": 2, "disagree": 0}, "on_each_pair's_order": {"agree": 0, "disagree": 0, "too_close_to_tell": 1}, "mean_difference": 0.0, "mean_absolute_difference_as_percent_of_the_mean_size": 0.0, "mean_absolute_difference_in_changes_between_members_as_percent_of_their_mean_size": null}}}, {"quantity": "the lowest temperature at which the precursor by itself goes on depositing if its carbon can also become graphite with no barrier, in K", "methods_and_checks": ["Our own mean-field simulations of thermal ALD on one face of the film, every 25 °C from 50 to 650 °C, with rate constants from plane-wave DFT: rev-vdW-DF2's structures and vibrations, and each functional's single points. Doses are 10 Pa of the precursor for 2 s and 100 Pa of each co-reactant for 10 s. optB88-vdW is close kin to rev-vdW-DF2, and RPBE has no dispersion, which can give a molecule a false barrier to landing. The model has only the film's own surface and buries free carbon only where a quantity says so, so it can miss the decomposition that ends a real window. It assumes that by-products never return, so that an uphill cycle can run, that a dose of Si or B limits itself, and that just one layer of a compound film can react in a cycle, and mixes freely. It also assumes that H and a co-reactant's own species don't crowd the precursor's, though in DFT's layers they do. Many windows rest on that, so a note gives rev-vdW-DF2's value with shared crowding where it differs. Each cycle has its own list of steps, whose choice can change a carbon-bearing precursor's growth hundreds of times, and decide whether there is any. A full layer can jam, since a step's products need their whole size in it, which can give a false lack of growth. Growth can be very sensitive to those sizes: making one residue 7% smaller cut one cycle's a hundredfold, and giving fragments that differ only in H their own sizes, in place of one, moved some onsets by over 200 K, in several functionals alike. Growth counts as the film's where it's near its composition, the precursor doesn't go on depositing with its residues, and no one foreign solid stays favoured, with over one atom a nm² of its foreign elements on the face, through all the doses (in unlimited growth, the precursor's) of the last cycle, or of most of the last ones where they swing. One usually is after some dose, so a real film may be impure. Growth doesn't count as self-limited where a longer dose of the precursor, or of a co-reactant with Al or Zn, was found to raise the deposit steeply, to several layers. All four functionals put every checked deposition from a halide, a carbonyl or RuO4 too far uphill, by about half of its enthalpy's mean size, so a lack of growth, or etching, may be false even where they agree. This model missed our pass mark against published processes (70% of each outcome right, and temperatures within 50 K, better than guessing their median and 75% in order). So did an earlier version, whose cases guided its changes. It ran at its own doses, on flat faces, and is fitted to no case, but wasn't built blind to any. Growth counted, self-limited or not, at any temperature that the paper tried, unless one foreign solid stayed favoured. The figures are rev-vdW-DF2's. Its new cases are too few for a pass. Of 6 processes that grew the metal, it grew it in 3, but all of those are just old cases with one more dose. In 6 that grew an oxide or a nitride, it grew no metal, but nothing else either. For 7 precursors, its temperatures of decomposition were a mean 219 K from the published ones (42% of the absolute temperature; +162 K with its sign), or 120 K (23%; +40 K) if their carbon can become graphite, against 85 K for guessing their median. Many of the published ones are only upper bounds, and one is disputed. On the old cases, which are no test of the changes, it grew the metal in 19 of the 24 that did (RPBE in 4, and rev-vdW-DF2 in 2 if every adsorbate crowds every other), and wrongly in 3 of the 11 that didn't. It was off by 78 K (16%; +58 K) in 18 lowest reported temperatures of growth, against 47 K for guessing, and by 267 K (50%; +255 K) in 8 of decomposition, or 126 K (24%; +37 K) with graphite, against 86 K. Temperatures outside 50 to 650 °C count as those ends, and without graphite 9 of the 15 precursors didn't decompose below 650 °C. Most of the processes that grew the metal burn the ligands of Ru, Rh or Ir, and none confirms the model's growth from a chloride, or of a silicide or an aluminide. The model also missed our pass mark on published processes for Co, Cu, Ni, Pt, W and four nitrides, with no silicide or aluminide among them. They were listed beforehand, but the model was then changed after runs on closely related cycles, and a few weren't calculated. In rev-vdW-DF2 it grew the metal in 13 of 15 that did (7 if every adsorbate crowds every other, and 4 in RPBE), though two of those were only a Cu precursor's own decomposition. The count stayed at 13 until more of nitrogen's steps were added, which made it 14, but that came after these results had been seen, so the gain is no test. It grew the metal in just 2 of 12 more that had been set aside as poorer tests. It grew a conducting nitride in 2 of 10 that did, and only from 450 °C. Of 28 that gave an oxide, another nitride or nothing, it wrongly grew the conductor in 11 (4 with that crowding), and nothing in 14. With O₂ or O₃ as the only co-reactant, all 12 processes of Co, Cu, Ni and W really gave oxides, but it gave the metal in 7. It was off by a mean 122 K (23% of the absolute temperature; +89 K with its sign) in 11 lowest reported temperatures of growth, most of all on the nitrides, against 79 K for guessing their median. In 11 temperatures of decomposition, many only bounds and none on Cu or Ni, it was off by 264 K (51%; +264 K), or 135 K (26%; +84 K) with graphite, against 66 K. Those figures count as 650 °C the 2 that didn't grow below that, and the 7 that didn't decompose (1 with graphite)."], "members": [{"member": "C49-TiSi₂(021)", "note": "No temperature can be given in RPBE. With shared crowding, 498 K. The precursor's carbon has no sink in the model's main runs, so any that stays shuts the face, and limits the growth by assumption. A lack of deposition by the precursor alone, or a window's upper end, is therefore no sign that it's stable. In the other limit, if its carbon can also become graphite with no barrier, which may be too easy, the precursor alone first goes on depositing at 200 °C in rev-vdW-DF2. Only bare C atoms and chains become graphite, so any other fragments can jam the face, and delay that by over 100 K. In optB88-vdW the equations couldn't be integrated at some temperatures up to 400 °C, which count as giving no growth. Near or below the simulated amounts of CHC*, DFT's layers rebuild the face or react, so their saturation is unsure, and a real face may go on reacting.", "rev-vdW-DF2": 473.0, "r²SCAN+rVV10": 523.0, "optB88-vdW": 473.0}, {"member": "C54-TiSi₂(111)", "note": "No temperature can be given in RPBE. The precursor's carbon has no sink in the model's main runs, so any that stays shuts the face, and limits the growth by assumption. A lack of deposition by the precursor alone, or a window's upper end, is therefore no sign that it's stable. In the other limit, if its carbon can also become graphite with no barrier, which may be too easy, the precursor alone first goes on depositing at 200 °C in rev-vdW-DF2. Only bare C atoms and chains become graphite, so any other fragments can jam the face, and delay that by over 100 K. Near or below the simulated amounts of C*, DFT's layers rebuild the face or react, so their saturation is unsure, and a real face may go on reacting.", "rev-vdW-DF2": 473.0, "r²SCAN+rVV10": 523.0, "optB88-vdW": 473.0}, {"member": "C54-TiSi₂(131)", "note": "With shared crowding, 498 K. Any metal from the precursor by itself grows at this compound face's rates, though it would soon cover the face, so such growth may be false. The precursor's carbon has no sink in the model's main runs, so any that stays shuts the face, and limits the growth by assumption. A lack of deposition by the precursor alone, or a window's upper end, is therefore no sign that it's stable. In the other limit, if its carbon can also become graphite with no barrier, which may be too easy, the precursor alone first goes on depositing at 275 °C in rev-vdW-DF2. Only bare C atoms and chains become graphite, so any other fragments can jam the face, and delay that by over 100 K. TiCl3 leaves as fast as its vapour pressure in the model allows at 200 to 225 °C in r²SCAN+rVV10; 225 to 250 °C in optB88-vdW. That rate is an upper bound, and the pressure can be several powers of ten off, so any etching, onset or end of growth there is unsure.", "rev-vdW-DF2": 548.0, "r²SCAN+rVV10": 548.0, "optB88-vdW": 548.0, "RPBE": 598.0}, {"member": "Ti₅Si₃(0001)", "note": "With shared crowding, 548 K. Any metal from the precursor by itself grows at this compound face's rates, though it would soon cover the face, so such growth may be false. The precursor's carbon has no sink in the model's main runs, so any that stays shuts the face, and limits the growth by assumption. A lack of deposition by the precursor alone, or a window's upper end, is therefore no sign that it's stable. In the other limit, if its carbon can also become graphite with no barrier, which may be too easy, the precursor alone first goes on depositing at 425 °C in rev-vdW-DF2. Only bare C atoms and chains become graphite, so any other fragments can jam the face, and delay that by over 100 K. TiCl3 leaves as fast as its vapour pressure in the model allows at 200 °C in r²SCAN+rVV10. That rate is an upper bound, and the pressure can be several powers of ten off, so any etching, onset or end of growth there is unsure. Near or below the simulated amounts of C*, DFT's layers rebuild the face or react, so their saturation is unsure, and a real face may go on reacting.", "rev-vdW-DF2": 698.0, "r²SCAN+rVV10": 723.0, "optB88-vdW": 648.0, "RPBE": 598.0}], "agreement": {"margin": 25.0, "all methods but RPBE": {"on_each_member's_sign": {"agree": 4, "disagree": 0}, "on_each_pair's_order": {"agree": 3, "disagree": 0, "too_close_to_tell": 3}}, "all methods": {"on_each_member's_sign": {"agree": 4, "disagree": 0}, "on_each_pair's_order": {"agree": 2, "disagree": 0, "too_close_to_tell": 4}}, "r²SCAN+rVV10 against rev-vdW-DF2": {"on_each_member's_sign": {"agree": 4, "disagree": 0}, "on_each_pair's_order": {"agree": 3, "disagree": 0, "too_close_to_tell": 3}, "mean_difference": 31.2, "mean_absolute_difference_as_percent_of_the_mean_size": 5.7, "mean_absolute_difference_in_changes_between_members_as_percent_of_their_mean_size": 23.3}, "optB88-vdW against rev-vdW-DF2": {"on_each_member's_sign": {"agree": 4, "disagree": 0}, "on_each_pair's_order": {"agree": 5, "disagree": 0, "too_close_to_tell": 1}, "mean_difference": -12.5, "mean_absolute_difference_as_percent_of_the_mean_size": 2.3, "mean_absolute_difference_in_changes_between_members_as_percent_of_their_mean_size": 20.0}, "RPBE against rev-vdW-DF2": {"on_each_member's_sign": {"agree": 2, "disagree": 0}, "on_each_pair's_order": {"agree": 0, "disagree": 0, "too_close_to_tell": 1}, "mean_difference": -25.0, "mean_absolute_difference_as_percent_of_the_mean_size": 12.0, "mean_absolute_difference_in_changes_between_members_as_percent_of_their_mean_size": 100.0}}}, {"quantity": "the width of the film's window of self-limited growth up to 400 °C, in K (25 for each temperature in it)", "methods_and_checks": ["Our own mean-field simulations of thermal ALD on one face of the film, every 25 °C from 50 to 650 °C, with rate constants from plane-wave DFT: rev-vdW-DF2's structures and vibrations, and each functional's single points. Doses are 10 Pa of the precursor for 2 s and 100 Pa of each co-reactant for 10 s. optB88-vdW is close kin to rev-vdW-DF2, and RPBE has no dispersion, which can give a molecule a false barrier to landing. The model has only the film's own surface and buries free carbon only where a quantity says so, so it can miss the decomposition that ends a real window. It assumes that by-products never return, so that an uphill cycle can run, that a dose of Si or B limits itself, and that just one layer of a compound film can react in a cycle, and mixes freely. It also assumes that H and a co-reactant's own species don't crowd the precursor's, though in DFT's layers they do. Many windows rest on that, so a note gives rev-vdW-DF2's value with shared crowding where it differs. Each cycle has its own list of steps, whose choice can change a carbon-bearing precursor's growth hundreds of times, and decide whether there is any. A full layer can jam, since a step's products need their whole size in it, which can give a false lack of growth. Growth can be very sensitive to those sizes: making one residue 7% smaller cut one cycle's a hundredfold, and giving fragments that differ only in H their own sizes, in place of one, moved some onsets by over 200 K, in several functionals alike. Growth counts as the film's where it's near its composition, the precursor doesn't go on depositing with its residues, and no one foreign solid stays favoured, with over one atom a nm² of its foreign elements on the face, through all the doses (in unlimited growth, the precursor's) of the last cycle, or of most of the last ones where they swing. One usually is after some dose, so a real film may be impure. Growth doesn't count as self-limited where a longer dose of the precursor, or of a co-reactant with Al or Zn, was found to raise the deposit steeply, to several layers. All four functionals put every checked deposition from a halide, a carbonyl or RuO4 too far uphill, by about half of its enthalpy's mean size, so a lack of growth, or etching, may be false even where they agree. This model missed our pass mark against published processes (70% of each outcome right, and temperatures within 50 K, better than guessing their median and 75% in order). So did an earlier version, whose cases guided its changes. It ran at its own doses, on flat faces, and is fitted to no case, but wasn't built blind to any. Growth counted, self-limited or not, at any temperature that the paper tried, unless one foreign solid stayed favoured. The figures are rev-vdW-DF2's. Its new cases are too few for a pass. Of 6 processes that grew the metal, it grew it in 3, but all of those are just old cases with one more dose. In 6 that grew an oxide or a nitride, it grew no metal, but nothing else either. For 7 precursors, its temperatures of decomposition were a mean 219 K from the published ones (42% of the absolute temperature; +162 K with its sign), or 120 K (23%; +40 K) if their carbon can become graphite, against 85 K for guessing their median. Many of the published ones are only upper bounds, and one is disputed. On the old cases, which are no test of the changes, it grew the metal in 19 of the 24 that did (RPBE in 4, and rev-vdW-DF2 in 2 if every adsorbate crowds every other), and wrongly in 3 of the 11 that didn't. It was off by 78 K (16%; +58 K) in 18 lowest reported temperatures of growth, against 47 K for guessing, and by 267 K (50%; +255 K) in 8 of decomposition, or 126 K (24%; +37 K) with graphite, against 86 K. Temperatures outside 50 to 650 °C count as those ends, and without graphite 9 of the 15 precursors didn't decompose below 650 °C. Most of the processes that grew the metal burn the ligands of Ru, Rh or Ir, and none confirms the model's growth from a chloride, or of a silicide or an aluminide. The model also missed our pass mark on published processes for Co, Cu, Ni, Pt, W and four nitrides, with no silicide or aluminide among them. They were listed beforehand, but the model was then changed after runs on closely related cycles, and a few weren't calculated. In rev-vdW-DF2 it grew the metal in 13 of 15 that did (7 if every adsorbate crowds every other, and 4 in RPBE), though two of those were only a Cu precursor's own decomposition. The count stayed at 13 until more of nitrogen's steps were added, which made it 14, but that came after these results had been seen, so the gain is no test. It grew the metal in just 2 of 12 more that had been set aside as poorer tests. It grew a conducting nitride in 2 of 10 that did, and only from 450 °C. Of 28 that gave an oxide, another nitride or nothing, it wrongly grew the conductor in 11 (4 with that crowding), and nothing in 14. With O₂ or O₃ as the only co-reactant, all 12 processes of Co, Cu, Ni and W really gave oxides, but it gave the metal in 7. It was off by a mean 122 K (23% of the absolute temperature; +89 K with its sign) in 11 lowest reported temperatures of growth, most of all on the nitrides, against 79 K for guessing their median. In 11 temperatures of decomposition, many only bounds and none on Cu or Ni, it was off by 264 K (51%; +264 K), or 135 K (26%; +84 K) with graphite, against 66 K. Those figures count as 650 °C the 2 that didn't grow below that, and the 7 that didn't decompose (1 with graphite)."], "members": [{"member": "C49-TiSi₂(021)", "note": "The precursor's carbon has no sink in the model's main runs, so any that stays shuts the face, and limits the growth by assumption. A lack of deposition by the precursor alone, or a window's upper end, is therefore no sign that it's stable. In the other limit, if its carbon can also become graphite with no barrier, which may be too easy, the precursor alone first goes on depositing at 200 °C in rev-vdW-DF2. Only bare C atoms and chains become graphite, so any other fragments can jam the face, and delay that by over 100 K. In optB88-vdW the equations couldn't be integrated at some temperatures up to 400 °C, which count as giving no growth. Near or below the simulated amounts of CHC*, DFT's layers rebuild the face or react, so their saturation is unsure, and a real face may go on reacting.", "rev-vdW-DF2": 0.0, "r²SCAN+rVV10": 0.0, "optB88-vdW": 0.0, "RPBE": 0.0}, {"member": "C54-TiSi₂(111)", "note": "The precursor's carbon has no sink in the model's main runs, so any that stays shuts the face, and limits the growth by assumption. A lack of deposition by the precursor alone, or a window's upper end, is therefore no sign that it's stable. In the other limit, if its carbon can also become graphite with no barrier, which may be too easy, the precursor alone first goes on depositing at 200 °C in rev-vdW-DF2. Only bare C atoms and chains become graphite, so any other fragments can jam the face, and delay that by over 100 K. Near or below the simulated amounts of C* and Si*, DFT's layers rebuild the face or react, so their saturation is unsure, and a real face may go on reacting.", "rev-vdW-DF2": 0.0, "r²SCAN+rVV10": 0.0, "optB88-vdW": 0.0, "RPBE": 0.0}, {"member": "C54-TiSi₂(131)", "note": "Any metal from the precursor by itself grows at this compound face's rates, though it would soon cover the face, so such growth may be false. The precursor's carbon has no sink in the model's main runs, so any that stays shuts the face, and limits the growth by assumption. A lack of deposition by the precursor alone, or a window's upper end, is therefore no sign that it's stable. In the other limit, if its carbon can also become graphite with no barrier, which may be too easy, the precursor alone first goes on depositing at 275 °C in rev-vdW-DF2. Only bare C atoms and chains become graphite, so any other fragments can jam the face, and delay that by over 100 K. TiCl3 leaves as fast as its vapour pressure in the model allows at 175 °C in rev-vdW-DF2; 200 to 225 °C in r²SCAN+rVV10; 225 to 250 °C in optB88-vdW. That rate is an upper bound, and the pressure can be several powers of ten off, so any etching, onset or end of growth there is unsure. Near or below the simulated amounts of Si*, DFT's layers rebuild the face or react, so their saturation is unsure, and a real face may go on reacting.", "rev-vdW-DF2": 0.0, "r²SCAN+rVV10": 0.0, "optB88-vdW": 0.0, "RPBE": 0.0}, {"member": "Ti₅Si₃(0001)", "note": "Any metal from the precursor by itself grows at this compound face's rates, though it would soon cover the face, so such growth may be false. The precursor's carbon has no sink in the model's main runs, so any that stays shuts the face, and limits the growth by assumption. A lack of deposition by the precursor alone, or a window's upper end, is therefore no sign that it's stable. In the other limit, if its carbon can also become graphite with no barrier, which may be too easy, the precursor alone first goes on depositing at 425 °C in rev-vdW-DF2. Only bare C atoms and chains become graphite, so any other fragments can jam the face, and delay that by over 100 K. TiCl3 leaves as fast as its vapour pressure in the model allows at 200 °C in r²SCAN+rVV10. That rate is an upper bound, and the pressure can be several powers of ten off, so any etching, onset or end of growth there is unsure. Near or below the simulated amounts of C*, DFT's layers rebuild the face or react, so their saturation is unsure, and a real face may go on reacting.", "rev-vdW-DF2": 0.0, "r²SCAN+rVV10": 0.0, "optB88-vdW": 0.0}]}]}